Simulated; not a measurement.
{"material": "Fm-3m ScSb(100) on F-43m GaAs(110)", "family": "metals on semiconductors and insulators", "design": {"substrate": "GaAs", "film": "ScSb", "fit": 1}, "method": "One abrupt interface between two stoichiometric slabs in vacuum, at 0 K, with the film strained to the substrate. Each crystal was relaxed beforehand in r²SCAN+rVV10 in VASP. The learned potential PET-MAD ranked its faces and endings, and with D3 chose the arrangement, and but for a ferromagnet set the film's thinning and inner displacements and each slab's far face, which DFT holds as they are. r²SCAN+rVV10 in our DFT code (PAW, 480 eV, dipole correction) relaxed up to 6 Å on each side of the interface, and the same atoms of each slab alone, for up to three pairs of endings. The values are those of the pair with the highest work of separation less what its two cuts cost in the potential. Band edges are those of the unstrained bulk crystals in HSE06, plus any spin–orbit shift from r²SCAN in VASP, lined up by the atoms' potentials in each slab's middle, and followed to the interface along any field there.", "check_against_measurements": {"summary": "The barriers were compared with published measurements on 249 pairs, whatever face was measured and with a pair's two barriers related by its measured gap, and were 0.45 eV off for electrons and 0.53 for holes (root mean square), with the largest misses on wide gaps. Their differences between two substrates under one metal beat predicting none, though for electrons only narrowly without the gaps of over 5 eV, but those between two metals on one substrate didn't: they were 0.44 eV off against 0.38, though 70% of those measured at 0.2 eV or more had the right sign. The works were compared with those of 62 pairs, mostly from liquid drops on ceramics or glass and then raised by 28% (the median by which the solid metals' calculated surface energies exceed their liquids' measured surface tensions), and were 0.76 J/m² too high on average, most of all on nitrides, SiC and diamond, and their differences were worse than predicting none (1.04 against 0.54 J/m²). The dipole is unchecked. Where two metals' barriers were calculated to differ by 0.65 eV or more, the measured difference was typically a third of that, so a ranking of metals is the calculation's, and may not hold in real contacts. The 25 electron barriers that were calculated at 0.6 eV or less, with 1.5 eV or more for holes, were 0.5 eV too low on average. About a fifth of the library was added after this comparison: most of its magnets, ordered alloys and semimetals, every crystal of over 24 atoms, and those with Pr, Nd or a noble gas. Eleven electron barriers with those metals, seven of them Cr's, were then 0.77 eV off, or 0.43 without Cr on BN, which was 2.2 eV too low. Three more were stopped unfinished.", "properties": {"electron barrier": {"bar": "missed, with an error in a change of substrate of 0.63 eV, against a bar of 0.40 and 1.31 for predicting no change", "least_change_taken_as_resolved": "0.65 eV"}, "hole barrier": {"bar": "missed, with an error in a change of substrate of 0.80 eV, against a bar of 0.40 and 1.71 for predicting no change", "least_change_taken_as_resolved": "0.8 eV"}}, "failed": {"a barrier's change between two metals on one substrate": "an error of 0.44 eV, against a bar of 0.40 and 0.38 for predicting no change", "work of separation": "an error in a change of 1.04 J/m², against a bar of 0.45 and 0.54 for predicting no change"}}, "known_limit": "Against measurements of liquid metals on crystals with a gap, this method's works of separation did worse than predicting no change. They are those of ideal, clean faces, and can be many times the measured ones, above all on diamond, SiC and nitrides. Our DFT code often warns that a k-mesh, which is shifted off Γ, lacks the crystal's symmetry. For 107 bulk crystals with that warning, the HSE06 gaps were within 0.1 eV of VASP's. Its effect on the slabs is untested.", "warnings": ["Nothing tests whether the two crystals would react, or whether this interface could be grown. Other faces, endings or oxygen contents can give very different values."], "substrate": {"formula": "GaAs", "space_group": "F-43m", "lattice_lengths_A": [5.65, 5.65, 5.65], "face": "(110)", "cells_in_the_ending": 1, "outer_planes_before_relaxing": "GaAs, GaAs at 2.0 Å", "hse06_gap_eV": 1.31, "spin_orbit_coupling_included": true, "bare_ionisation_energy_eV": 5.17, "bare_electron_affinity_eV": 3.86}, "film": {"formula": "ScSb", "space_group": "Fm-3m", "lattice_lengths_A": [5.872, 5.872, 5.872], "face": "(100)", "cells_in_the_ending": 1, "outer_planes_before_relaxing": "ScSb, ScSb at 2.9 Å", "bare_work_function_eV": 4.29}, "fit": "4 cells of ScSb(100) on 3 of GaAs(110), with [001] along [001], in 67.7 Å² and 104 atoms; the film is strained by +2.1% and −3.8% in the plane and +0.5% along its normal", "values": {"electron_barrier_eV": 0.93, "hole_barrier_eV": 0.37, "work_of_separation_J_per_m2": 0.57, "shortest_distance_across_A": 2.66, "interface_dipole_eV": -0.51}, "standard_errors": {}, "definitions": {"electron_barrier_eV": "The substrate's conduction edge less the Fermi level.", "hole_barrier_eV": "The Fermi level less the substrate's valence edge.", "work_of_separation_J_per_m2": "The energy to part the interface into two relaxed slabs, with the film still strained.", "shortest_distance_across_A": "The shortest distance between an atom of the substrate and one of the film.", "interface_dipole_eV": "How far joining raises the film's levels against the substrate's, from where a common vacuum level puts them."}, "search": ["the learned potential PET-MAD, with D3's dispersion, relaxed 32 placings, and has a work of separation of 0.63 J/m² for this one", "GaAs ends, before relaxing and in one cell of its face, in GaAs, GaAs at 2.0 Å", "ScSb ends, before relaxing and in one cell of its face, in ScSb, ScSb at 2.9 Å"], "other_endings": [], "bonding": "shortest distance across 2.66 Å (Sb–As, the film's atom first); contacts within 1.17 times their covalent radii and 0.7 Å of both atoms' shortest: Sb–As 1.5 per nm² at 2.66 Å, Sc–Ga 1.5 per nm² at 2.75 Å, Sc–As 4.4 per nm² at 2.78–2.97 Å, Sb–Ga 3.0 per nm² at 2.79 Å", "structure": {"cell_A": [[0.0, 5.65, 0.0], [-11.985, 0.0, 0.0], [0.0, 0.0, 48.0]], "symbols": "Ga As Ga As Ga As Ga As Ga As Ga As Ga As Ga As Ga As Ga As Ga As Ga As Ga As Ga As Ga As Ga As Ga As Ga As Ga As Ga As Ga As Ga As Ga As Ga As Ga As Ga As Ga As Ga As Ga As Ga As Ga As Ga As Ga As Ga As Ga As Ga As Sc Sb Sc Sb Sc Sb Sc Sb Sc Sb Sc Sb Sc Sb Sc Sb Sc Sb Sc Sb Sc Sb Sc Sb Sc Sb Sc Sb Sc Sb Sc Sb", "substrate_atoms": 72, "positions_from_the_learned_potential_A": [[-6.0, 2.42, 7.77], [-8.0, 1.23, 7.1], [-7.99, 0.01, 9.26], [-6.0, 4.25, 9.36], [-5.99, 2.81, 11.35], [-7.99, 1.39, 11.32], [-7.99, 0.0, 13.34], [-5.99, 4.24, 13.34], [-5.99, 2.82, 15.33], [-7.99, 1.41, 15.33], [-7.99, 0.0, 17.33], [-5.99, 4.24, 17.33], [-5.99, 2.82, 19.33], [-7.99, 1.41, 19.33], [-7.99, 0.0, 21.33], [-5.99, 4.24, 21.33], [-5.99, 2.82, 23.32], [-7.99, 1.41, 23.32], [-7.99, 0.01, 25.33], [-6.0, 4.24, 25.3], [-5.94, 2.79, 27.26], [-7.98, 1.46, 27.32], [-7.75, 5.61, 29.21], [-5.97, 4.03, 29.31], [-2.0, 2.42, 7.77], [-4.0, 1.23, 7.1], [-4.0, 0.01, 9.26], [-2.0, 4.25, 9.36], [-2.0, 2.81, 11.35], [-4.0, 1.39, 11.32], [-3.99, 0.0, 13.34], [-2.0, 4.24, 13.34], [-2.0, 2.82, 15.33], [-3.99, 1.41, 15.33], [-3.99, 0.0, 17.33], [-2.0, 4.24, 17.33], [-2.0, 2.82, 19.33], [-3.99, 1.41, 19.33], [-3.99, 0.0, 21.33], [-2.0, 4.24, 21.33], [-2.0, 2.82, 23.32], [-3.99, 1.41, 23.32], [-3.99, 5.64, 25.3], [-1.99, 4.24, 25.31], [-2.05, 2.8, 27.27], [-3.99, 1.33, 27.3], [-4.0, 5.63, 29.39], [-2.02, 4.03, 29.31], [-9.99, 2.42, 7.77], [-0.01, 1.23, 7.1], [-0.0, 0.01, 9.26], [-9.99, 4.25, 9.36], [-9.99, 2.81, 11.35], [-0.0, 1.39, 11.32], [-11.98, 0.0, 13.34], [-9.99, 4.24, 13.34], [-9.99, 2.82, 15.33], [0.0, 1.41, 15.33], [0.0, 0.0, 17.33], [-9.99, 4.24, 17.33], [-9.99, 2.82, 19.33], [-11.98, 1.41, 19.33], [-11.98, 0.0, 21.33], [-9.99, 4.24, 21.33], [-9.99, 2.82, 23.32], [0.0, 1.41, 23.32], [-11.98, 0.01, 25.33], [-9.99, 4.24, 25.35], [-9.99, 2.85, 27.37], [-0.01, 1.46, 27.33], [-0.23, 5.61, 29.22], [-9.98, 4.47, 29.35], [-3.99, 3.53, 40.57], [-3.99, 0.7, 40.9], [-3.99, 0.7, 37.84], [-3.99, 3.52, 37.74], [-3.99, 3.52, 34.88], [-3.99, 0.7, 34.94], [-3.99, 0.66, 32.11], [-3.99, 3.47, 32.01], [-9.99, 3.53, 40.57], [-9.98, 0.7, 40.9], [-9.98, 0.7, 37.84], [-9.99, 3.52, 37.74], [-9.98, 3.6, 34.86], [-9.99, 0.77, 34.79], [-9.98, 0.43, 31.91], [-9.99, 3.24, 31.7], [-6.99, 0.7, 40.57], [-6.99, 3.52, 40.9], [-6.99, 3.52, 37.84], [-6.99, 0.7, 37.74], [-7.02, 0.67, 34.79], [-7.02, 3.5, 34.86], [-6.85, 3.55, 31.92], [-7.03, 0.74, 31.75], [-1.0, 0.7, 40.57], [-0.99, 3.52, 40.9], [-0.99, 3.52, 37.84], [-1.0, 0.7, 37.74], [-0.96, 0.67, 34.8], [-0.97, 3.5, 34.86], [-1.13, 3.55, 31.91], [-0.94, 0.74, 31.75]], "relaxed_positions_A": [[-6.0, 2.42, 7.77], [-8.0, 1.23, 7.1], [-7.99, 0.01, 9.26], [-6.0, 4.25, 9.36], [-5.99, 2.81, 11.35], [-7.99, 1.39, 11.32], [-7.99, 0.0, 13.34], [-5.99, 4.24, 13.34], [-5.99, 2.82, 15.33], [-7.99, 1.41, 15.33], [-7.99, 0.0, 17.33], [-5.99, 4.24, 17.33], [-5.99, 2.82, 19.33], [-7.99, 1.41, 19.33], [-7.99, 0.0, 21.33], [-5.99, 4.24, 21.33], [-5.99, 2.82, 23.32], [-7.99, 1.41, 23.32], [-7.99, 0.0, 25.33], [-5.99, 4.24, 25.3], [-5.92, 2.79, 27.26], [-7.98, 1.47, 27.31], [-7.73, 5.62, 29.2], [-5.96, 4.04, 29.3], [-2.0, 2.42, 7.77], [-4.0, 1.23, 7.1], [-4.0, 0.01, 9.26], [-2.0, 4.25, 9.36], [-2.0, 2.81, 11.35], [-4.0, 1.39, 11.32], [-3.99, 0.0, 13.34], [-2.0, 4.24, 13.34], [-2.0, 2.82, 15.33], [-3.99, 1.41, 15.33], [-3.99, 0.0, 17.33], [-2.0, 4.24, 17.33], [-2.0, 2.82, 19.33], [-3.99, 1.41, 19.33], [-3.99, 0.0, 21.33], [-2.0, 4.24, 21.33], [-2.0, 2.82, 23.32], [-3.99, 1.41, 23.32], [-3.99, 5.65, 25.31], [-2.0, 4.24, 25.3], [-2.06, 2.79, 27.26], [-3.99, 1.31, 27.34], [-3.99, 5.66, 29.5], [-2.02, 4.04, 29.3], [-9.99, 2.42, 7.77], [-0.01, 1.23, 7.1], [-0.0, 0.01, 9.26], [-9.99, 4.25, 9.36], [-9.99, 2.81, 11.35], [-0.0, 1.39, 11.32], [-11.98, 0.0, 13.34], [-9.99, 4.24, 13.34], [-9.99, 2.82, 15.33], [0.0, 1.41, 15.33], [0.0, 0.0, 17.33], [-9.99, 4.24, 17.33], [-9.99, 2.82, 19.33], [-11.98, 1.41, 19.33], [-11.98, 0.0, 21.33], [-9.99, 4.24, 21.33], [-9.99, 2.82, 23.32], [0.0, 1.41, 23.32], [-11.98, 0.0, 25.33], [-9.99, 4.25, 25.33], [-9.98, 2.86, 27.35], [-0.0, 1.47, 27.31], [-0.25, 5.62, 29.2], [-9.98, 4.52, 29.34], [-3.99, 3.53, 40.6], [-3.99, 0.7, 40.93], [-3.99, 0.7, 37.87], [-3.99, 3.53, 37.77], [-3.99, 3.52, 34.91], [-3.99, 0.69, 34.99], [-3.99, 0.71, 32.15], [-3.99, 3.5, 32.08], [-9.99, 3.53, 40.6], [-9.98, 0.7, 40.93], [-9.98, 0.7, 37.87], [-9.98, 3.53, 37.77], [-9.98, 3.56, 34.87], [-9.98, 0.72, 34.8], [-9.98, 0.42, 31.88], [-9.98, 3.24, 31.67], [-6.99, 0.71, 40.6], [-6.99, 3.53, 40.93], [-6.99, 3.52, 37.87], [-6.99, 0.7, 37.77], [-7.02, 0.69, 34.82], [-7.02, 3.52, 34.88], [-6.83, 3.52, 31.89], [-7.03, 0.72, 31.8], [-1.0, 0.71, 40.6], [-0.99, 3.53, 40.93], [-0.99, 3.52, 37.87], [-1.0, 0.7, 37.77], [-0.97, 0.69, 34.82], [-0.96, 3.52, 34.88], [-1.15, 3.52, 31.89], [-0.96, 0.72, 31.8]], "largest_force_eV_per_A": 0.014}, "run_times": ["structure search with the learned potential PET-MAD and D3 (104 atoms): 210 s on 16 vCPUs (AMD EPYC).", "r²SCAN+rVV10 potentials and edges of a bulk crystal in our DFT code (2 atoms): 9 s on 16 vCPUs (Intel Xeon).", "HSE06 band edges of a bulk crystal in our DFT code (2 atoms): 11 s on 16 vCPUs (Intel Xeon).", "r²SCAN+rVV10 relaxation of a slab in our DFT code, 3 runs (32 to 104 atoms): 64 to 901 s each on 16 vCPUs (Intel Xeon).", "r²SCAN+rVV10 single point of a slab in our DFT code, 3 runs (32 to 104 atoms): 58 to 344 s each on 16 vCPUs (AMD EPYC, Intel Xeon)."]}